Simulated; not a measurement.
{"material": "P4₂/mnm MgF₂(101) on P2₁ Te₂O₅(001)", "family": "junctions of semiconductors and insulators", "design": {"substrate": "Te2O5", "film": "MgF2", "fit": 1}, "method": "One abrupt interface between two stoichiometric slabs in vacuum, at 0 K, with the film strained to the substrate. Indices are on the axes of each space group's standard setting. Each crystal was relaxed beforehand in r²SCAN+rVV10 in VASP. The learned potential PET-MAD ranked its faces and endings, and with D3 chose the arrangement, and but for magnetic metals and some other magnets set the film's thinning and inner displacements and each slab's far face, which DFT holds as they are. r²SCAN+rVV10 in our DFT code (PAW, 480 eV, dipole correction) relaxed up to 6 Å on each side of the interface, and the same atoms of each slab alone, for up to three pairs of endings. The values are those of the pair with the highest work of separation less the cost of its two cuts, which is the potential's less what the bare slabs gain in DFT. Band edges are those of the unstrained bulk crystals in HSE06, plus any spin–orbit shift from r²SCAN in VASP, lined up by the atoms' potentials in each slab's middle, and followed to the interface along any field there.", "check_against_measurements": {"summary": "The valence offsets were compared with published measurements on 103 pairs, whatever face was measured, and the conduction offsets on 40, many of them derived from measured gaps. They were 0.91 and 0.93 eV off (root mean square). Half of the valence offsets were within 0.38 eV, but 19 missed by over 1 eV, and the worst by 3.9 eV. Sorted afterwards, those with a face that is said to be made neutral by a partly filled plane, or with a warning of a field, did no better than predicting no change, and those with a gap of over 6 eV were about 1.2 eV off. The work and the dipole are unchecked. About a fifth of the library was added after this comparison: most of its magnets, ordered alloys and semimetals, every crystal of over 24 atoms, and those with Pr, Nd or a noble gas.", "properties": {"valence offset": {"bar": "missed, with a mean error in a change of 0.92 eV, against a bar of 0.35 and 1.76 for predicting no change", "least_change_taken_as_resolved": "0.95 eV"}, "conduction offset": {"bar": "missed, with a mean error in a change of 0.70 eV, against a bar of 0.35 and 1.42 for predicting no change", "least_change_taken_as_resolved": "0.95 eV"}}}, "warnings": ["Nothing tests how far the two crystals would react in time, or whether this interface could be grown. Other faces, endings or oxygen contents can give very different values."], "caution": "Some of these results are doubtful; see the notes after them.", "substrate": {"formula": "Te2O5", "space_group": "P2_1", "lattice_lengths_A": [5.371, 4.681, 7.903], "face": "(001)", "cells_in_the_ending": 1, "outer_planes_before_relaxing": "O, Te at 0.8 Å, O₂ at 2.1 Å, O₂ at 3.0 Å (the cut goes through a plane of O₂, and leaves it partly filled, with O)", "on_the_relaxed_bare_face": "each element's outermost atom lies at a depth of 0.0 Å for O and 0.8 Å for Te", "hse06_gap_eV": 3.33, "r2scan_rvv10_gap_without_spin_orbit_coupling_eV": 2.56, "spin_orbit_coupling_included": true, "bare_ionisation_energy_eV": 8.28, "bare_electron_affinity_eV": 4.95}, "film": {"formula": "MgF2", "space_group": "P4_2/mnm", "lattice_lengths_A": [4.586, 4.586, 3.027], "face": "(101)", "cells_in_the_ending": 1, "outer_planes_before_relaxing": "F₂, Mg₂ at 0.8 Å, F₂ at 1.5 Å, F₂ at 2.5 Å", "on_the_relaxed_bare_face": "each element's outermost atom lies at a depth of 0.0 Å for F and 0.8 Å for Mg", "note": "The lattice lengths are the unstrained crystal's, and the bare levels the strained film's.", "hse06_gap_eV": 9.63, "r2scan_rvv10_gap_without_spin_orbit_coupling_eV": 8.14, "spin_orbit_coupling_included": false, "bare_ionisation_energy_eV": 10.61, "bare_electron_affinity_eV": 0.97}, "fit": "1 cell of MgF₂(101) on 1 of Te₂O₅(001), with [010] along [010], in 25.1 Å² and 90 atoms; the film is strained by +2.1% and −2.3% in the plane and +0.1% along its normal", "values": {"valence_offset_eV": -2.33, "conduction_offset_eV": 3.97, "work_of_separation_J_per_m2": 0.98, "shortest_distance_across_A": 2.01, "interface_dipole_eV": -0.01, "alignment": "straddling (type I), with the lower conduction edge in Te₂O₅ and the higher valence edge in Te₂O₅"}, "standard_errors": {}, "definitions": {"valence_offset_eV": "The film's valence edge less the substrate's.", "conduction_offset_eV": "The film's conduction edge less the substrate's.", "work_of_separation_J_per_m2": "The energy to part the interface into two relaxed slabs, with the film still strained.", "shortest_distance_across_A": "The shortest distance between an atom of the substrate and one of the film.", "interface_dipole_eV": "How far joining raises the film's levels against the substrate's, from where a common vacuum level puts them."}, "search": ["the learned potential PET-MAD, with D3's dispersion, relaxed 32 placings, and has a work of separation of 1.02 J/m² for this one", "Te₂O₅ ends, before relaxing and in one cell of its face, in O, Te at 0.8 Å, O₂ at 2.1 Å, O₂ at 3.0 Å (the cut goes through a plane of O₂, and leaves it partly filled, with O)", "MgF₂ ends, before relaxing and in one cell of its face, in F₂, Mg₂ at 0.8 Å, F₂ at 1.5 Å, F₂ at 2.5 Å"], "other_endings": [], "bonding": "shortest distance across 2.01 Å (Mg–O, the film's atom first); contacts within 1.17 times their covalent radii and 0.7 Å of both atoms' shortest: Mg–O 4.0 per nm² at 2.01 Å", "structure": {"cell_A": [[4.681, 0.0, 0.0], [0.0, 5.371, 0.0], [0.0, 0.0, 57.6]], "symbols": "O Te O O O O Te Te O O O O Te O O Te O O O O Te Te O O O O Te O O Te O O O O Te Te O O O O Te O F F Mg Mg F F F F Mg Mg F F F F Mg Mg F F F F Mg Mg F F F F Mg Mg F F F F Mg Mg F F F F Mg Mg F F F F Mg Mg F F", "substrate_atoms": 42, "positions_from_the_learned_potential_A": [[1.76, 0.84, 7.14], [0.27, 1.3, 8.03], [0.95, 2.68, 9.25], [0.42, 5.3, 9.41], [3.0, 1.24, 10.23], [3.07, 3.91, 10.26], [1.83, 2.62, 10.94], [4.15, 5.28, 11.09], [0.73, 3.98, 11.76], [0.68, 1.3, 11.78], [2.79, 2.54, 12.6], [3.33, 5.24, 12.78], [2.35, 1.25, 13.96], [3.99, 1.57, 14.8], [1.65, 2.97, 14.89], [0.01, 3.29, 15.73], [0.98, 4.67, 16.91], [0.44, 2.01, 17.09], [3.06, 3.3, 17.89], [3.05, 0.62, 17.93], [1.84, 4.66, 18.56], [4.18, 1.94, 18.75], [0.71, 0.62, 19.38], [0.72, 3.31, 19.42], [2.78, 4.59, 20.22], [3.33, 1.94, 20.41], [2.35, 3.32, 21.59], [3.99, 3.63, 22.42], [1.65, 5.04, 22.52], [0.01, 5.35, 23.36], [0.96, 1.35, 24.58], [0.44, 4.05, 24.72], [2.98, 5.26, 25.55], [3.1, 2.56, 25.57], [1.81, 1.3, 26.26], [4.16, 3.96, 26.38], [0.76, 2.7, 27.07], [0.62, 5.37, 27.1], [2.74, 1.25, 27.96], [3.26, 3.86, 28.04], [2.44, 5.18, 29.25], [3.99, 0.11, 30.15], [3.99, 2.23, 50.46], [3.45, 4.92, 50.46], [2.68, 3.38, 49.68], [0.08, 0.7, 49.68], [1.1, 4.44, 49.04], [1.66, 1.75, 49.03], [4.0, 0.59, 47.88], [3.44, 3.27, 47.88], [2.53, 1.67, 47.19], [0.23, 4.36, 47.19], [1.09, 2.76, 46.44], [1.67, 0.07, 46.44], [4.0, 4.3, 45.41], [3.45, 1.61, 45.41], [2.55, 0.03, 44.65], [0.21, 2.71, 44.65], [1.11, 1.13, 43.89], [1.65, 3.81, 43.89], [4.0, 2.67, 42.88], [3.45, 5.36, 42.88], [2.55, 3.77, 42.12], [0.21, 1.08, 42.12], [1.11, 4.87, 41.36], [1.65, 2.18, 41.37], [4.0, 1.04, 40.35], [3.45, 3.73, 40.35], [2.55, 2.14, 39.6], [0.21, 4.83, 39.6], [1.11, 3.24, 38.84], [1.65, 0.55, 38.84], [4.0, 4.78, 37.83], [3.45, 2.1, 37.83], [2.55, 0.51, 37.07], [0.21, 3.2, 37.07], [1.09, 1.59, 36.33], [1.66, 4.29, 36.31], [3.99, 3.14, 35.3], [3.45, 0.46, 35.3], [2.57, 4.25, 34.52], [0.21, 1.53, 34.53], [1.13, 5.35, 33.75], [1.66, 2.65, 33.85], [4.0, 1.48, 32.75], [3.52, 4.12, 32.77], [2.5, 2.53, 32.11], [0.22, 5.26, 31.9], [1.33, 3.78, 31.28], [1.64, 1.1, 31.21]], "relaxed_positions_A": [[1.76, 0.84, 7.14], [0.27, 1.3, 8.03], [0.95, 2.68, 9.25], [0.42, 5.3, 9.41], [3.0, 1.24, 10.23], [3.07, 3.91, 10.26], [1.83, 2.62, 10.94], [4.15, 5.28, 11.09], [0.73, 3.98, 11.76], [0.68, 1.3, 11.78], [2.79, 2.54, 12.6], [3.33, 5.24, 12.78], [2.35, 1.25, 13.96], [3.99, 1.57, 14.8], [1.65, 2.97, 14.89], [0.01, 3.29, 15.73], [0.98, 4.67, 16.91], [0.44, 2.01, 17.09], [3.06, 3.3, 17.89], [3.05, 0.62, 17.93], [1.84, 4.66, 18.56], [4.18, 1.94, 18.75], [0.71, 0.62, 19.38], [0.72, 3.31, 19.42], [2.78, 4.59, 20.22], [3.33, 1.94, 20.41], [2.35, 3.32, 21.59], [3.99, 3.63, 22.42], [1.65, 5.04, 22.52], [0.01, 5.35, 23.36], [0.97, 1.33, 24.58], [0.43, 4.04, 24.7], [3.01, 5.28, 25.54], [3.06, 2.59, 25.56], [1.82, 1.3, 26.25], [4.17, 3.95, 26.36], [0.72, 2.66, 27.04], [0.65, 5.33, 27.06], [2.72, 1.25, 27.94], [3.26, 3.88, 28.0], [2.44, 5.18, 29.23], [3.98, 0.11, 30.12], [3.98, 2.25, 50.47], [3.44, 4.94, 50.47], [2.67, 3.4, 49.69], [0.08, 0.72, 49.69], [1.09, 4.46, 49.05], [1.65, 1.77, 49.04], [4.0, 0.61, 47.9], [3.43, 3.29, 47.89], [2.52, 1.69, 47.2], [0.22, 4.37, 47.2], [1.09, 2.77, 46.45], [1.66, 0.09, 46.45], [3.99, 4.32, 45.42], [3.44, 1.63, 45.42], [2.54, 0.05, 44.66], [0.2, 2.73, 44.66], [1.1, 1.15, 43.9], [1.65, 3.83, 43.9], [3.99, 2.69, 42.89], [3.44, 5.37, 42.89], [2.54, 3.79, 42.13], [0.2, 1.1, 42.13], [1.1, 4.89, 41.37], [1.65, 2.2, 41.38], [3.99, 1.06, 40.36], [3.44, 3.74, 40.36], [2.54, 2.16, 39.61], [0.2, 4.84, 39.61], [1.1, 3.26, 38.85], [1.65, 0.57, 38.85], [3.99, 4.8, 37.84], [3.44, 2.11, 37.84], [2.54, 0.53, 37.08], [0.2, 3.21, 37.08], [1.09, 1.61, 36.32], [1.65, 4.31, 36.31], [3.98, 3.15, 35.3], [3.44, 0.47, 35.3], [2.56, 4.26, 34.53], [0.2, 1.54, 34.54], [1.13, 5.36, 33.73], [1.64, 2.66, 33.85], [3.99, 1.49, 32.74], [3.51, 4.12, 32.76], [2.49, 2.53, 32.11], [0.21, 5.26, 31.9], [1.33, 3.78, 31.26], [1.63, 1.11, 31.19]], "largest_force_eV_per_A": 0.024}, "notes_on_the_results": {"warnings": ["Te₂O₅'s bare levels, and so the dipole, are those of its partly filled plane, and may be far from a real surface's. So may the line-up, where the crystals hardly bond."]}, "run_times": ["structure search with the learned potential PET-MAD and D3 (90 atoms): 209 s on 16 vCPUs (AMD EPYC).", "r²SCAN+rVV10 potentials and edges of a bulk crystal in our DFT code, 2 runs (6 to 14 atoms): 3 to 13 s each on 16 vCPUs (AMD EPYC).", "HSE06 band edges of a bulk crystal in our DFT code, 2 runs (6 to 14 atoms): 5 to 17 s each on 16 vCPUs (AMD EPYC, Intel Xeon).", "r²SCAN+rVV10 relaxation of a slab in our DFT code, 3 runs (42 to 90 atoms): 60 to 243 s each on 16 vCPUs (AMD EPYC).", "r²SCAN+rVV10 single point of a slab in our DFT code, 3 runs (42 to 90 atoms): 20 to 87 s each on 16 vCPUs (AMD EPYC)."]}